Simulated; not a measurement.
{"material": "amorphous Si₆₃Y₃₇ oxynitride with 11% N", "family": "silicate, aluminate and oxynitride glasses", "design": {"Al": 0, "Mg": 0, "Sr": 0, "La": 0, "Y": 37, "Sc": 0, "Ta": 0, "Ti": 0, "nitrogen": 11}, "nominal_atomic_percent": {"Si": 23.16, "Y": 13.6, "O": 56.28, "N": 6.96}, "method": "One small cell of this glass, which a learned potential quenched from the melt. r²SCAN in the DFT code relaxed the atoms without spin, in a cell whose volume the potential had set, and HSE06 was run on the result. A gap lies between a cell's highest filled and lowest empty levels at Γ, so tail and defect states count. The formation energy is from the elements' crystals and O₂ and N₂ molecules, with no correction. The quench is many orders of magnitude faster than any real melt's, and the glass has no hydrogen or pores, so a deposited film may be denser or lighter. This composition may crystallise, unmix or lose nitrogen when it is really melted.", "check_against_measurements": "None of these values has been checked against measurements.", "atoms_in_the_cell": {"N": 6, "O": 44, "Si": 19, "Y": 10}, "shows_crystalline_order": false, "formation_energy_ev_per_atom": -2.988, "r2scan_gap_ev": 4.791, "hse06_gap_ev": 5.804, "relaxation": {"converged": true, "steps": 7, "energy_change_ev": -0.116, "largest_force_left_ev_per_angstrom": 0.064}, "structure_from_the_learned_potential": {"cubic_cell_side_angstrom": 10.213, "positions_angstrom": {"N": [[0.443, 9.205, 5.417], [3.893, 0.551, 8.801], [7.809, 2.921, 8.827], [3.268, 7.087, 2.035], [9.092, 0.766, 7.126], [5.587, 1.629, 10.115]], "O": [[0.227, 5.056, 4.971], [6.444, 4.018, 0.796], [3.818, 8.739, 4.199], [6.426, 0.831, 7.731], [1.028, 5.547, 1.092], [6.663, 6.565, 1.374], [5.435, 8.055, 10.102], [8.227, 9.942, 4.665], [1.295, 0.477, 8.294], [9.478, 0.331, 9.739], [5.098, 6.404, 4.076], [9.334, 0.107, 2.171], [0.938, 2.732, 1.99], [3.722, 9.827, 1.236], [2.595, 4.597, 6.284], [10.015, 8.538, 7.986], [8.89, 4.504, 2.208], [2.052, 8.226, 10.144], [9.285, 7.032, 1.83], [1.506, 9.068, 2.507], [5.435, 3.9, 4.973], [6.124, 8.063, 6.286], [6.345, 8.86, 2.585], [4.762, 2.968, 7.636], [7.526, 2.624, 6.102], [2.891, 0.828, 6.257], [7.939, 1.724, 1.045], [3.033, 8.718, 7.485], [5.473, 1.305, 4.965], [3.308, 5.416, 10.138], [7.198, 2.804, 3.482], [0.109, 1.44, 4.652], [3.206, 2.115, 0.944], [2.929, 2.072, 3.632], [9.083, 7.102, 5.866], [1.22, 6.772, 6.686], [7.681, 5.247, 5.003], [3.069, 4.362, 2.349], [2.407, 6.497, 4.423], [6.97, 5.476, 8.244], [7.616, 9.149, 0.434], [4.522, 6.552, 7.975], [9.222, 4.757, 7.24], [9.097, 5.22, 9.877]], "Si": [[9.506, 0.316, 5.494], [8.3, 4.601, 8.591], [2.608, 8.576, 1.385], [2.616, 5.611, 1.391], [8.539, 0.196, 0.798], [4.055, 0.919, 0.32], [6.442, 2.598, 4.876], [0.09, 7.974, 6.486], [9.057, 5.453, 5.776], [10.008, 10.159, 8.302], [3.723, 7.178, 3.701], [2.701, 0.068, 7.674], [9.601, 5.574, 1.216], [6.925, 2.639, 0.134], [5.157, 1.668, 8.445], [6.49, 8.174, 1.155], [2.496, 2.811, 2.235], [1.662, 5.631, 5.532], [7.776, 1.806, 7.477]], "Y": [[5.476, 5.727, 9.862], [2.446, 6.836, 8.594], [6.754, 4.981, 2.941], [6.031, 9.398, 4.593], [2.191, 0.068, 4.26], [9.31, 2.384, 2.896], [5.222, 8.704, 8.07], [5.762, 5.86, 6.238], [9.625, 8.531, 3.241], [3.637, 2.819, 5.681]]}}, "structure_relaxed_by_dft": {"cubic_cell_side_angstrom": 10.213, "positions_angstrom": {"N": [[0.429, 9.184, 5.442], [3.877, 0.556, 8.813], [7.78, 2.893, 8.825], [3.273, 7.098, 2.035], [9.067, 0.722, 7.113], [5.578, 1.621, 10.104]], "O": [[0.227, 5.136, 4.974], [6.449, 3.996, 0.802], [3.837, 8.77, 4.176], [6.407, 0.805, 7.722], [1.029, 5.523, 1.107], [6.674, 6.545, 1.376], [5.412, 8.027, 10.113], [8.222, 9.911, 4.642], [1.287, 0.516, 8.281], [9.462, 0.37, 9.729], [5.068, 6.402, 4.08], [9.33, 0.07, 2.141], [0.957, 2.746, 2.015], [3.718, 9.841, 1.253], [2.628, 4.658, 6.226], [10.053, 8.545, 8.042], [8.897, 4.486, 2.198], [2.048, 8.229, 10.154], [9.297, 7.015, 1.815], [1.526, 9.078, 2.517], [5.463, 3.905, 4.994], [6.117, 8.094, 6.258], [6.324, 8.862, 2.546], [4.758, 2.951, 7.627], [7.541, 2.59, 6.102], [2.914, 0.84, 6.271], [7.905, 1.676, 1.053], [3.03, 8.73, 7.484], [5.474, 1.319, 4.986], [3.299, 5.445, 10.132], [7.223, 2.789, 3.503], [0.086, 1.402, 4.625], [3.221, 2.143, 0.951], [2.937, 2.084, 3.645], [9.034, 7.102, 6.013], [1.207, 6.771, 6.726], [7.704, 5.282, 4.992], [3.073, 4.377, 2.352], [2.371, 6.601, 4.425], [6.966, 5.441, 8.224], [7.616, 9.106, 0.383], [4.537, 6.583, 7.971], [9.225, 4.691, 7.234], [9.093, 5.205, 9.862]], "Si": [[9.487, 0.284, 5.474], [8.293, 4.577, 8.583], [2.617, 8.584, 1.385], [2.62, 5.621, 1.387], [8.52, 0.16, 0.779], [4.045, 0.923, 0.323], [6.449, 2.599, 4.887], [0.081, 7.976, 6.537], [9.058, 5.467, 5.805], [10.008, 10.169, 8.31], [3.724, 7.211, 3.693], [2.695, 0.082, 7.681], [9.606, 5.554, 1.206], [6.914, 2.611, 0.144], [5.147, 1.659, 8.442], [6.485, 8.148, 1.139], [2.511, 2.821, 2.25], [1.667, 5.69, 5.526], [7.763, 1.772, 7.477]], "Y": [[5.48, 5.726, 9.859], [2.46, 6.848, 8.605], [6.774, 4.951, 2.934], [6.033, 9.43, 4.555], [2.191, 0.074, 4.284], [9.319, 2.331, 2.854], [5.236, 8.726, 8.07], [5.772, 5.924, 6.221], [9.678, 8.498, 3.212], [3.655, 2.838, 5.685]]}}, "run_times": ["a learned potential's quench at 7 K/ps in LAMMPS, 4 melts to a run, 4 runs (400 atoms): 3,274 to 4,232 s each on 4 vCPUs (AMD EPYC, Intel Xeon).", "a learned potential's quench of 6 small cells in LAMMPS (79 atoms): 232 s on 4 vCPUs (AMD EPYC).", "r²SCAN relaxation, 6 runs (79 to 84 atoms): 33 to 52 s each on 16 vCPUs (AMD EPYC, Intel Xeon).", "r²SCAN single point, 6 runs (79 to 84 atoms): 5 to 11 s each on 16 vCPUs (AMD EPYC, Intel Xeon).", "HSE06 single point, 6 runs (79 to 84 atoms): 12 to 24 s each on 16 vCPUs (AMD EPYC, Intel Xeon)."]}